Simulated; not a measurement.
{"material": "Pnnm PtO₂(010) on P6₃/mmc MoSe₂(0001)", "family": "junctions of semiconductors and insulators", "design": {"substrate": "MoSe2", "film": "PtO2", "fit": 1}, "method": "One abrupt interface between two stoichiometric slabs in vacuum, at 0 K, with the film strained to the substrate. Indices are on the axes of each space group's standard setting. Each crystal was relaxed beforehand in r²SCAN+rVV10 in VASP. The learned potential PET-MAD ranked its faces and endings, and with D3 chose the arrangement, and but for magnetic metals and some other magnets set the film's thinning and inner displacements and each slab's far face, which DFT holds as they are. r²SCAN+rVV10 in our DFT code (PAW, 480 eV, dipole correction) relaxed up to 6 Å on each side of the interface, and the same atoms of each slab alone, for up to three pairs of endings. The values are those of the pair with the highest work of separation less the cost of its two cuts, which is the potential's less what the bare slabs gain in DFT. Band edges are those of the unstrained bulk crystals in HSE06, plus any spin–orbit shift from r²SCAN in VASP, lined up by the atoms' potentials in each slab's middle, and followed to the interface along any field there.", "check_against_measurements": {"summary": "The valence offsets were compared with published measurements on 103 pairs, whatever face was measured, and the conduction offsets on 40, many of them derived from measured gaps. They were 0.91 and 0.93 eV off (root mean square). Half of the valence offsets were within 0.38 eV, but 19 missed by over 1 eV, and the worst by 3.9 eV. Sorted afterwards, those with a face that is said to be made neutral by a partly filled plane, or with a warning of a field, did no better than predicting no change, and those with a gap of over 6 eV were about 1.2 eV off. The work and the dipole are unchecked. About a fifth of the library was added after this comparison: most of its magnets, ordered alloys and semimetals, every crystal of over 24 atoms, and those with Pr, Nd or a noble gas.", "properties": {"valence offset": {"bar": "missed, with a mean error in a change of 0.92 eV, against a bar of 0.35 and 1.76 for predicting no change", "least_change_taken_as_resolved": "0.95 eV"}, "conduction offset": {"bar": "missed, with a mean error in a change of 0.70 eV, against a bar of 0.35 and 1.42 for predicting no change", "least_change_taken_as_resolved": "0.95 eV"}}}, "warnings": ["Nothing tests how far the two crystals would react in time, or whether this interface could be grown. Other faces, endings or oxygen contents can give very different values."], "caution": "Some of these results are doubtful; see the notes after them.", "substrate": {"formula": "MoSe2", "space_group": "P6_3/mmc", "lattice_lengths_A": [3.31, 3.31, 13.126], "face": "(0001)", "cells_in_the_ending": 1, "outer_planes_before_relaxing": "Se, Mo at 1.7 Å", "on_the_relaxed_bare_face": "each element's outermost atom lies at a depth of 0.0 Å for Se and 1.7 Å for Mo", "hse06_gap_eV": 1.4, "r2scan_rvv10_gap_without_spin_orbit_coupling_eV": 1.0, "spin_orbit_coupling_included": true, "bare_ionisation_energy_eV": 5.4, "bare_electron_affinity_eV": 4.0}, "film": {"formula": "PtO2", "space_group": "Pnnm", "lattice_lengths_A": [4.501, 4.525, 3.154], "face": "(010)", "cells_in_the_ending": 1, "outer_planes_before_relaxing": "O, Pt at 1.1 Å, O₂ at 2.2 Å (the cut goes through a plane of O₂, and leaves it partly filled, with O)", "on_the_relaxed_bare_face": "each element's outermost atom lies at a depth of 0.0 Å for O and 1.1 Å for Pt", "note": "The lattice lengths are the unstrained crystal's, and the bare levels the strained film's.", "hse06_gap_eV": 2.11, "r2scan_rvv10_gap_without_spin_orbit_coupling_eV": 0.87, "spin_orbit_coupling_included": true, "bare_ionisation_energy_eV": 8.33, "bare_electron_affinity_eV": 6.22}, "fit": "4 cells of PtO₂(010) on 6 of MoSe₂(0001), with [001] along [11-20], in 56.9 Å² and 192 atoms; the film is strained by +4.9% and −4.5% in the plane and +0.6% along its normal", "values": {"valence_offset_eV": -0.94, "conduction_offset_eV": -0.22, "work_of_separation_J_per_m2": 0.42, "shortest_distance_across_A": 2.84, "interface_dipole_eV": 2.0, "alignment": "staggered (type II), with the lower conduction edge in PtO₂ and the higher valence edge in MoSe₂"}, "standard_errors": {}, "definitions": {"valence_offset_eV": "The film's valence edge less the substrate's.", "conduction_offset_eV": "The film's conduction edge less the substrate's.", "work_of_separation_J_per_m2": "The energy to part the interface into two relaxed slabs, with the film still strained.", "shortest_distance_across_A": "The shortest distance between an atom of the substrate and one of the film.", "interface_dipole_eV": "How far joining raises the film's levels against the substrate's, from where a common vacuum level puts them."}, "search": ["the learned potential PET-MAD, with D3's dispersion, relaxed 32 placings, and has a work of separation of 0.51 J/m² for this one", "MoSe₂ ends, before relaxing and in one cell of its face, in Se, Mo at 1.7 Å", "PtO₂ ends, before relaxing and in one cell of its face, in O, Pt at 1.1 Å, O₂ at 2.2 Å (the cut goes through a plane of O₂, and leaves it partly filled, with O)"], "other_endings": [], "bonding": "shortest distance across 2.84 Å (O–Se, the film's atom first); contacts within 1.17 times their covalent radii and 0.7 Å of both atoms' shortest: none", "structure": {"cell_A": [[3.31, 0.0, 0.0], [0.0, 17.199, 0.0], [0.0, 0.0, 61.44]], "symbols": "Se Mo Se Se Mo Se Se Mo Se Se Mo Se Se Mo Se Se Mo Se Se Mo Se Se Mo Se Se Mo Se Se Mo Se Se Mo Se Se Mo Se Se Mo Se Se Mo Se Se Mo Se Se Mo Se Se Mo Se Se Mo Se Se Mo Se Se Mo Se Se Mo Se Se Mo Se Se Mo Se Se Mo Se O Pt O O Pt O O Pt O O Pt O O Pt O O Pt O O Pt O O Pt O O Pt O O Pt O O Pt O O Pt O O Pt O O Pt O O Pt O O Pt O O Pt O O Pt O O Pt O O Pt O O Pt O O Pt O O Pt O O Pt O O Pt O O Pt O O Pt O O Pt O O Pt O O Pt O O Pt O O Pt O O Pt O O Pt O O Pt O O Pt O O Pt O O Pt O O Pt O O Pt O", "substrate_atoms": 72, "positions_from_the_learned_potential_A": [[1.66, 0.96, 6.68], [0.0, 1.91, 8.33], [1.66, 0.95, 9.98], [3.31, 1.91, 13.26], [1.66, 0.96, 14.92], [3.31, 1.91, 16.58], [1.66, 0.96, 19.83], [3.31, 1.91, 21.49], [1.66, 0.96, 23.15], [0.0, 1.88, 26.4], [1.66, 0.94, 28.06], [0.02, 1.91, 29.7], [0.0, 3.82, 6.68], [1.66, 4.78, 8.33], [0.0, 3.82, 9.98], [1.66, 4.78, 13.26], [3.31, 3.82, 14.92], [1.66, 4.78, 16.58], [3.31, 3.82, 19.83], [1.66, 4.78, 21.49], [3.31, 3.82, 23.15], [1.63, 4.78, 26.39], [3.28, 3.81, 28.03], [1.62, 4.75, 29.69], [1.66, 6.69, 6.68], [0.0, 7.64, 8.33], [1.66, 6.69, 9.98], [3.31, 7.64, 13.26], [1.66, 6.69, 14.92], [3.31, 7.64, 16.58], [1.66, 6.69, 19.83], [3.31, 7.64, 21.49], [1.66, 6.69, 23.15], [3.29, 7.62, 26.41], [1.63, 6.67, 28.07], [3.29, 7.63, 29.73], [0.0, 9.55, 6.68], [1.66, 10.51, 8.33], [0.0, 9.55, 9.98], [1.66, 10.51, 13.26], [3.31, 9.56, 14.92], [1.66, 10.51, 16.58], [3.31, 9.56, 19.83], [1.66, 10.51, 21.49], [3.31, 9.56, 23.15], [1.63, 10.49, 26.39], [3.28, 9.54, 28.05], [1.62, 10.5, 29.69], [1.66, 12.42, 6.68], [0.0, 13.38, 8.33], [1.66, 12.42, 9.98], [0.0, 13.38, 13.26], [1.66, 12.42, 14.92], [0.0, 13.38, 16.58], [1.66, 12.42, 19.83], [0.0, 13.38, 21.49], [1.66, 12.42, 23.15], [0.01, 13.38, 26.39], [1.66, 12.4, 28.03], [0.02, 13.34, 29.69], [0.0, 15.29, 6.68], [1.66, 16.24, 8.33], [0.0, 15.29, 9.98], [1.66, 16.24, 13.26], [3.31, 15.29, 14.92], [1.66, 16.24, 16.58], [3.31, 15.29, 19.83], [1.66, 16.24, 21.49], [3.31, 15.29, 23.15], [1.66, 16.22, 26.43], [0.0, 15.27, 28.08], [1.65, 16.23, 29.74], [0.97, 3.39, 54.76], [2.62, 2.92, 53.73], [0.96, 2.35, 52.67], [2.62, 4.54, 52.59], [0.97, 0.8, 51.48], [2.62, 1.39, 50.44], [0.96, 3.56, 50.23], [2.62, 2.94, 49.21], [0.96, 2.3, 48.2], [2.62, 4.45, 47.94], [0.96, 0.79, 46.93], [2.62, 1.42, 45.92], [0.96, 3.57, 45.66], [2.62, 2.94, 44.65], [0.96, 2.3, 43.65], [2.62, 4.45, 43.39], [0.96, 0.79, 42.38], [2.62, 1.42, 41.37], [0.96, 3.57, 41.11], [2.62, 2.94, 40.1], [0.96, 2.3, 39.1], [2.62, 4.45, 38.83], [0.96, 0.78, 37.83], [2.62, 1.41, 36.81], [0.97, 3.53, 36.58], [2.62, 2.94, 35.54], [0.96, 2.38, 34.42], [2.64, 4.47, 34.32], [0.93, 0.72, 33.33], [2.58, 1.16, 32.26], [0.97, 7.69, 54.76], [2.62, 7.22, 53.73], [0.96, 6.65, 52.67], [2.62, 8.84, 52.59], [0.97, 5.1, 51.48], [2.62, 5.69, 50.44], [0.96, 7.86, 50.23], [2.62, 7.24, 49.21], [0.96, 6.6, 48.2], [2.62, 8.75, 47.94], [0.96, 5.09, 46.93], [2.62, 5.72, 45.92], [0.96, 7.87, 45.66], [2.62, 7.24, 44.65], [0.96, 6.6, 43.65], [2.62, 8.75, 43.39], [0.96, 5.09, 42.38], [2.62, 5.72, 41.37], [0.96, 7.87, 41.11], [2.62, 7.24, 40.1], [0.96, 6.6, 39.1], [2.62, 8.75, 38.83], [0.97, 5.07, 37.82], [2.62, 5.68, 36.79], [0.98, 7.82, 36.61], [2.64, 7.24, 35.56], [0.99, 6.7, 34.45], [2.65, 8.8, 34.38], [0.99, 5.09, 33.3], [2.66, 5.63, 32.27], [0.97, 11.99, 54.76], [2.62, 11.52, 53.73], [0.96, 10.95, 52.67], [2.62, 13.14, 52.59], [0.97, 9.4, 51.48], [2.62, 9.99, 50.44], [0.96, 12.16, 50.23], [2.62, 11.54, 49.21], [0.96, 10.9, 48.2], [2.62, 13.05, 47.94], [0.96, 9.39, 46.93], [2.62, 10.02, 45.92], [0.96, 12.17, 45.66], [2.62, 11.54, 44.65], [0.96, 10.9, 43.65], [2.62, 13.05, 43.39], [0.96, 9.39, 42.38], [2.62, 10.02, 41.37], [0.96, 12.17, 41.11], [2.62, 11.54, 40.1], [0.96, 10.9, 39.1], [2.62, 13.05, 38.83], [0.97, 9.38, 37.82], [2.62, 10.0, 36.8], [0.96, 12.13, 36.58], [2.61, 11.54, 35.54], [0.97, 10.97, 34.43], [2.59, 13.06, 34.31], [1.0, 9.34, 33.32], [2.66, 9.8, 32.25], [0.97, 16.29, 54.76], [2.62, 15.82, 53.73], [0.96, 15.25, 52.67], [2.62, 0.24, 52.59], [0.97, 13.7, 51.48], [2.62, 14.29, 50.44], [0.96, 16.46, 50.23], [2.62, 15.83, 49.21], [0.96, 15.2, 48.2], [2.62, 0.15, 47.94], [0.96, 13.69, 46.93], [2.62, 14.32, 45.92], [0.96, 16.47, 45.66], [2.62, 15.83, 44.65], [0.96, 15.2, 43.65], [2.62, 0.15, 43.39], [0.96, 13.69, 42.38], [2.62, 14.32, 41.37], [0.96, 16.47, 41.11], [2.62, 15.83, 40.1], [0.96, 15.2, 39.1], [2.62, 0.15, 38.83], [0.96, 13.67, 37.82], [2.62, 14.27, 36.79], [0.95, 16.42, 36.62], [2.6, 15.84, 35.58], [0.94, 15.31, 34.46], [2.59, 0.21, 34.41], [0.93, 13.71, 33.31], [2.58, 14.3, 32.31]], "relaxed_positions_A": [[1.66, 0.96, 6.68], [0.0, 1.91, 8.33], [1.66, 0.95, 9.98], [3.31, 1.91, 13.26], [1.66, 0.96, 14.92], [3.31, 1.91, 16.58], [1.66, 0.96, 19.83], [3.31, 1.91, 21.49], [1.66, 0.96, 23.15], [0.01, 1.89, 26.34], [1.67, 0.95, 27.99], [0.02, 1.91, 29.63], [0.0, 3.82, 6.68], [1.66, 4.78, 8.33], [0.0, 3.82, 9.98], [1.66, 4.78, 13.26], [3.31, 3.82, 14.92], [1.66, 4.78, 16.58], [3.31, 3.82, 19.83], [1.66, 4.78, 21.49], [3.31, 3.82, 23.15], [1.64, 4.78, 26.33], [3.29, 3.81, 27.97], [1.63, 4.76, 29.63], [1.66, 6.69, 6.68], [0.0, 7.64, 8.33], [1.66, 6.69, 9.98], [3.31, 7.64, 13.26], [1.66, 6.69, 14.92], [3.31, 7.64, 16.58], [1.66, 6.69, 19.83], [3.31, 7.64, 21.49], [1.66, 6.69, 23.15], [3.3, 7.63, 26.35], [1.64, 6.68, 28.0], [3.3, 7.64, 29.66], [0.0, 9.55, 6.68], [1.66, 10.51, 8.33], [0.0, 9.55, 9.98], [1.66, 10.51, 13.26], [3.31, 9.56, 14.92], [1.66, 10.51, 16.58], [3.31, 9.56, 19.83], [1.66, 10.51, 21.49], [3.31, 9.56, 23.15], [1.64, 10.49, 26.33], [3.29, 9.54, 27.99], [1.63, 10.51, 29.64], [1.66, 12.42, 6.68], [0.0, 13.38, 8.33], [1.66, 12.42, 9.98], [0.0, 13.38, 13.26], [1.66, 12.42, 14.92], [0.0, 13.38, 16.58], [1.66, 12.42, 19.83], [0.0, 13.38, 21.49], [1.66, 12.42, 23.15], [0.01, 13.38, 26.33], [1.67, 12.41, 27.97], [0.02, 13.35, 29.63], [0.0, 15.29, 6.68], [1.66, 16.24, 8.33], [0.0, 15.29, 9.98], [1.66, 16.24, 13.26], [3.31, 15.29, 14.92], [1.66, 16.24, 16.58], [3.31, 15.29, 19.83], [1.66, 16.24, 21.49], [3.31, 15.29, 23.15], [1.66, 16.23, 26.35], [0.01, 15.28, 28.0], [1.66, 16.23, 29.67], [0.96, 3.4, 54.79], [2.62, 2.94, 53.75], [0.96, 2.36, 52.7], [2.62, 4.55, 52.62], [0.96, 0.81, 51.51], [2.62, 1.4, 50.47], [0.96, 3.57, 50.26], [2.62, 2.95, 49.23], [0.96, 2.31, 48.23], [2.62, 4.46, 47.97], [0.96, 0.8, 46.96], [2.62, 1.44, 45.95], [0.96, 3.59, 45.69], [2.62, 2.95, 44.68], [0.96, 2.31, 43.68], [2.62, 4.46, 43.41], [0.96, 0.8, 42.41], [2.62, 1.44, 41.4], [0.96, 3.59, 41.14], [2.62, 2.95, 40.13], [0.96, 2.31, 39.13], [2.62, 4.46, 38.86], [0.96, 0.79, 37.85], [2.61, 1.4, 36.83], [0.97, 3.54, 36.61], [2.62, 2.95, 35.57], [0.96, 2.38, 34.47], [2.64, 4.52, 34.37], [0.91, 0.75, 33.34], [2.56, 1.14, 32.26], [0.96, 7.7, 54.79], [2.62, 7.24, 53.75], [0.96, 6.66, 52.7], [2.62, 8.85, 52.62], [0.96, 5.11, 51.51], [2.62, 5.7, 50.47], [0.96, 7.87, 50.26], [2.62, 7.25, 49.23], [0.96, 6.61, 48.23], [2.62, 8.76, 47.97], [0.96, 5.1, 46.96], [2.62, 5.74, 45.95], [0.96, 7.89, 45.69], [2.62, 7.25, 44.68], [0.96, 6.61, 43.68], [2.62, 8.76, 43.41], [0.96, 5.1, 42.41], [2.62, 5.74, 41.4], [0.96, 7.89, 41.14], [2.62, 7.25, 40.13], [0.96, 6.61, 39.13], [2.62, 8.76, 38.86], [0.96, 5.08, 37.85], [2.62, 5.68, 36.82], [0.98, 7.83, 36.62], [2.64, 7.25, 35.58], [0.99, 6.69, 34.49], [2.66, 8.82, 34.39], [0.98, 5.09, 33.31], [2.66, 5.52, 32.24], [0.96, 12.0, 54.79], [2.62, 11.54, 53.75], [0.96, 10.96, 52.7], [2.62, 13.15, 52.62], [0.96, 9.41, 51.51], [2.62, 10.0, 50.47], [0.96, 12.17, 50.26], [2.62, 11.55, 49.23], [0.96, 10.91, 48.23], [2.62, 13.06, 47.97], [0.96, 9.4, 46.96], [2.62, 10.04, 45.95], [0.96, 12.19, 45.69], [2.62, 11.55, 44.68], [0.96, 10.91, 43.68], [2.62, 13.06, 43.41], [0.96, 9.4, 42.41], [2.62, 10.04, 41.4], [0.96, 12.19, 41.14], [2.62, 11.55, 40.13], [0.96, 10.91, 39.13], [2.62, 13.06, 38.86], [0.97, 9.38, 37.85], [2.62, 9.99, 36.82], [0.96, 12.13, 36.61], [2.61, 11.55, 35.57], [0.96, 10.98, 34.48], [2.6, 13.1, 34.36], [1.01, 9.36, 33.32], [2.67, 9.77, 32.25], [0.96, 16.3, 54.79], [2.62, 15.83, 53.75], [0.96, 15.26, 52.7], [2.62, 0.25, 52.62], [0.96, 13.71, 51.51], [2.62, 14.3, 50.47], [0.96, 16.47, 50.26], [2.62, 15.85, 49.23], [0.96, 15.21, 48.23], [2.62, 0.16, 47.97], [0.96, 13.7, 46.96], [2.62, 14.34, 45.95], [0.96, 16.49, 45.69], [2.62, 15.85, 44.68], [0.96, 15.21, 43.68], [2.62, 0.16, 43.41], [0.96, 13.7, 42.41], [2.62, 14.34, 41.4], [0.96, 16.49, 41.14], [2.62, 15.85, 40.13], [0.96, 15.21, 39.13], [2.62, 0.16, 38.86], [0.96, 13.68, 37.85], [2.61, 14.28, 36.82], [0.94, 16.43, 36.63], [2.59, 15.86, 35.6], [0.93, 15.3, 34.51], [2.57, 0.23, 34.42], [0.94, 13.7, 33.33], [2.58, 14.18, 32.27]], "largest_force_eV_per_A": 0.059}, "notes_on_the_results": {"warnings": ["Alone, the slab of PtO₂ has states deep in its gap, as a face that isn't fully reconstructed does. Its bare levels, the dipole and the work may therefore be far from a real surface's, and so may the line-up where the crystals hardly bond.", "The joined cell has next to no gap in r²SCAN, so the offsets depend on how the states there are filled."]}, "run_times": ["structure search with the learned potential PET-MAD and D3 (192 atoms): 713 s on 16 vCPUs (AMD EPYC).", "r²SCAN+rVV10 potentials and edges of a bulk crystal in our DFT code, 2 runs (6 atoms): 5 s each on 16 vCPUs (AMD EPYC).", "HSE06 band edges of a bulk crystal in our DFT code, 2 runs (6 atoms): 6 to 9 s each on 16 vCPUs (AMD EPYC).", "r²SCAN+rVV10 relaxation of a slab in our DFT code, 3 runs (72 to 192 atoms): 167 to 1,557 s each on 16 vCPUs (AMD EPYC).", "r²SCAN+rVV10 single point of a slab in our DFT code, 3 runs (72 to 192 atoms): 71 to 664 s each on 16 vCPUs (AMD EPYC)."]}